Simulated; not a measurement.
{"formula": "LaGdO3", "space_group": "Pnma", "property": "orbital make-up of the electronic states", "method": {"name": "r²SCAN, with Löwdin's projections of the states", "program": "our DFT code", "known_error": "In our tests on 61 crystals, our DFT code and VASP agreed within 0.05 eV on a centre and 1 point on a share nine times in ten, but another choice of orbitals often changes a share by 10 to 60% of itself, and typically moves a centre by 0.1 eV, or by 0.3 for an early metal's d and 0.7 for a metal's p."}, "notes": ["Our DFT code projects the states on free atoms' orbitals, made orthogonal by Löwdin's method, and our own script averages over energy, so counts and shares are approximate.", "A shell's centre is the mean energy of the middle 80% of its filled states, over all its element's atoms, and its marks are the means around their 10% and 90% points. Its count includes its share of the bonds, so a formally empty shell has one too.", "What a shell has below the lowest energy that is counted, as in the 2s bands of N, O and F, is left out, so its count can be short.", "r²SCAN puts Gd's filled 4f states about 3 eV too high, and its empty ones too low.", "Energies are from the valence-band top, and states are counted down to −12 eV. A shell may have gaps between its marks, so its centre is a mean and needn't be a level. Weight in a distant band can pull a mark far out, and the centre too.", "The shares of the highest filled and the lowest empty state are means over any states that are degenerate with them. Those within 0.3 eV can differ, since a flatter band nearby can outweigh that state.", "The rest of the states lies in shells that aren't named, such as most elements' outer s, or in no orbital, as between the atoms. Most metals' empty p shells aren't projected on, so their neighbours' counts and shares take in part of that weight.", "The d shells of La and Gd are wide enough to take in part of the neighbours' states, so their weight in the filled states can be too high.", "The f shell of La is empty in the free atom, so its count is mixed in from other states, and its weight in the filled states depends much on the projection.", "r²SCAN puts the empty f levels of La too low, so their share of the lowest empty states can be too high.", "These states are calculated without spin–orbit coupling, which would split Gd 4f.", "The remaining notes are on the crystal's structure and ground state.", "The gap in r²SCAN is typically 20 to 30% too narrow, by our tests.", "r²SCAN can choose the wrong magnetic order, or give one to a crystal that really has none."], "caution": "The crystal's structure or ground state is in some doubt; see the notes after the results.", "values": {"filled_shells": {"La 5d": {"electrons_per_atom": 1.2, "centre_eV": -1.9, "lower_mark_eV": -2.7, "upper_mark_eV": -0.8}, "La 4f": {"electrons_per_atom": 0.2, "centre_eV": -1.13, "lower_mark_eV": -2.3, "upper_mark_eV": -0.3}, "Gd 5d": {"electrons_per_atom": 1.2, "centre_eV": -2.02, "lower_mark_eV": -2.7, "upper_mark_eV": -0.9}, "Gd 4f": {"electrons_per_atom": 7.1, "centre_eV": -1.72, "lower_mark_eV": -2.2, "upper_mark_eV": -0.8}, "O 2p": {"electrons_per_atom": 4.8, "centre_eV": -1.42, "lower_mark_eV": -2.6, "upper_mark_eV": -0.3}}, "shares_within_0.3_eV_of_the_valence_band_top_percent": {"O 2p": 77, "Gd 4f": 15, "La 5d": 2, "La 4f": 1, "Gd 5d": 1, "the rest": 4}, "shares_within_0.3_eV_of_the_conduction_band_bottom_percent": {"La 4f": 42, "Gd 5d": 22, "La 5d": 16, "Gd 4f": 13, "O 2p": 4, "the rest": 2}, "shares_of_the_highest_filled_state_percent": {"O 2p": 80, "Gd 4f": 16, "the rest": 3}, "shares_of_the_lowest_empty_state_percent": {"La 4f": 39, "Gd 5d": 31, "La 5d": 20, "Gd 4f": 5, "O 2p": 4, "the rest": 2}}, "structure": {"cell": {"a": 6.15, "b": 8.642, "c": 5.939}, "sites": [["La", "4c", 0.049, 0.25, 0.4841], ["Gd", "4a", 0, 0, 0], ["O", "4c", 0.434, 0.25, 0.6365], ["O", "8d", 0.191, 0.5725, 0.689]], "relaxed_in": "r²SCAN", "starting_structure": "a guess, made by putting other elements into another crystal's structure, and relaxing or resizing it with learned potentials"}, "ground_state": {"method": "r²SCAN", "program": "our DFT code", "energy_above_hull_meV_per_atom": 36, "magnetic_order": "antiferromagnetic", "kind_of_order_is_decided_in_this_method": false}, "notes_on_the_results": {"notes": ["The remaining notes are on the crystal's structure and ground state.", "Another structure of this formula, one built by analogy with a form of GdErO₃, in space group C2, lies 19 meV per atom below the crystal.", "The magnetic order is undecided, since the lowest states are too close to rank with confidence.", "The gap depends on the order: in r²SCAN and on the same k-points, another state, with a net moment of 3.5 μB per formula unit, has a gap that is 0.27 eV narrower."]}, "run_times": {"this_property": ["Our DFT code, r²SCAN single point with density of states (20 atoms, 60 k-points, 630-point k-mesh for the density of states, spin-polarised): 1.9 min on 16 vCPUs (AMD EPYC)."]}}